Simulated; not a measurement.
{"formula": "K2Tl4O7", "space_group": "P-31m", "property": "Bader charges", "method": {"name": "r²SCAN, with Bader's analysis of the density", "program": "our DFT code", "known_error": "In our tests on over 100 crystals, our DFT code's and VASP's mean charges of an element differed by 0.01 e in the median, and by about 0.3 e at most, in perchlorates, where our DFT code's match a calculation with all the electrons."}, "notes": ["Sites are numbered by element in the order of the structure's list, and are given only where an element's atoms differ by 0.05 e or more.", "A Bader charge is not an oxidation state: in a salt it's usually smaller, and in an alloy it also counts how the atoms share the space.", "Our own script averages the atoms' charges, and gives any maximum of the density on a bond between two like atoms of a non-metal or metalloid to those atoms.", "The values leave out spin–orbit coupling."], "caution": "The crystal's structure or ground state is in some doubt; see the notes after the results.", "structure": {"cell": {"a": 5.841, "c": 7.38}, "sites": [["K", "2c", "1/3", "2/3", 0], ["Tl", "2d", "1/3", "2/3", 0.5], ["Tl", "2e", 0, 0, 0.2826], ["O", "1a", 0, 0, 0], ["O", "6k", 0.3672, 0, 0.3211]], "relaxed_in": "r²SCAN", "starting_structure": "a guess, made by putting other elements into a structure that a learned potential had relaxed, and scaling its cell"}, "values": {"mean_charges_e": {"K": 0.87, "Tl": 1.52, "O": -1.11}, "charges_of_unlike_sites_e": {"Tl1": 1.59, "Tl2": 1.44, "O1": -1.25, "O2": -1.09}, "mean_basin_volumes_Å3": {"K": 20.6, "Tl": 17.1, "O": 15.5}}, "ground_state": {"method": "r²SCAN", "program": "our DFT code", "energy_above_hull_meV_per_atom": 64, "magnetic_order": "none"}, "notes_on_the_results": {"notes": ["The remaining notes are on the crystal's structure and ground state.", "In r²SCAN, a gap as narrow as this crystal's is often half the real one, or less."]}, "run_times": {"this_property": ["Our DFT code, r²SCAN single point with Bader charges (13 atoms, 245 k-points): 27 s on 4 vCPUs (Intel Xeon)."]}}